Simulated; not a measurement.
{"material": "R-3m Y₂C(0001) on R-3c AlF₃(0001)", "family": "metals on semiconductors and insulators", "design": {"substrate": "AlF3", "film": "Y2C", "fit": 1}, "method": "One abrupt interface between two stoichiometric slabs in vacuum, at 0 K, with the film strained to the substrate. Indices are on the axes of each space group's standard setting. Each crystal was relaxed beforehand in r²SCAN+rVV10 in VASP. The learned potential PET-MAD ranked its faces and endings, and with D3 chose the arrangement, and but for magnetic metals and some other magnets set the film's thinning and inner displacements and each slab's far face, which DFT holds as they are. r²SCAN+rVV10 in our DFT code (PAW, 480 eV, dipole correction) relaxed up to 6 Å on each side of the interface, and the same atoms of each slab alone, for up to three pairs of endings. The values are those of the pair with the highest work of separation less the cost of its two cuts, which is the potential's less what the bare slabs gain in DFT. Band edges are those of the unstrained bulk crystals in HSE06, plus any spin–orbit shift from r²SCAN in VASP, lined up by the atoms' potentials in each slab's middle, and followed to the interface along any field there.", "check_against_measurements": {"summary": "The barriers were compared with published measurements on 249 pairs, whatever face was measured and with a pair's two barriers related by its measured gap, and were 0.45 eV off for electrons and 0.53 for holes (root mean square), with the largest misses on wide gaps. Their differences between two substrates under one metal beat predicting none, though for electrons only narrowly without the gaps of over 5 eV, but those between two metals on one substrate didn't: they were 0.44 eV off against 0.38, though 70% of those measured at 0.2 eV or more had the right sign. The works were compared with those of 62 pairs, mostly from liquid drops on ceramics or glass and then raised by 28% (the median by which the solid metals' calculated surface energies exceed their liquids' measured surface tensions), and were 0.76 J/m² too high on average, most of all on nitrides, SiC and diamond, and their differences were worse than predicting none (1.04 against 0.54 J/m²). The dipole is unchecked. Where two metals' barriers were calculated to differ by 0.65 eV or more, the measured difference was typically a third of that, so a ranking of metals is the calculation's, and may not hold in real contacts. The 25 electron barriers that were calculated at 0.6 eV or less, with 1.5 eV or more for holes, were 0.5 eV too low on average. About a fifth of the library was added after this comparison: most of its magnets, ordered alloys and semimetals, every crystal of over 24 atoms, and those with Pr, Nd or a noble gas. Eleven electron barriers with those metals, seven of them Cr's, were then 0.77 eV off, or 0.43 without Cr on BN, which was 2.2 eV too low. Three more were stopped unfinished.", "properties": {"electron barrier": {"bar": "missed, with an error in a change of substrate of 0.63 eV, against a bar of 0.40 and 1.31 for predicting no change", "least_change_taken_as_resolved": "0.65 eV"}, "hole barrier": {"bar": "missed, with an error in a change of substrate of 0.80 eV, against a bar of 0.40 and 1.71 for predicting no change", "least_change_taken_as_resolved": "0.8 eV"}}, "failed": {"a barrier's change between two metals on one substrate": "an error of 0.44 eV, against a bar of 0.40 and 0.38 for predicting no change", "work of separation": "an error in a change of 1.04 J/m², against a bar of 0.45 and 0.54 for predicting no change"}}, "known_limit": "Against measurements of liquid metals on crystals with a gap, this method's works of separation did worse than predicting no change. They are those of ideal, clean faces, and can be many times the measured ones, above all on diamond, SiC and nitrides. Our DFT code often warns that a k-mesh, which is shifted off Γ, lacks the crystal's symmetry. For 107 bulk crystals with that warning, the HSE06 gaps were within 0.1 eV of VASP's. Its effect on the slabs is untested.", "warnings": ["Nothing tests how far the two crystals would react in time, or whether this interface could be grown. Other faces, endings or oxygen contents can give very different values."], "caution": "Some of these results are doubtful; see the notes after them.", "substrate": {"formula": "AlF3", "space_group": "R-3c", "lattice_lengths_A": [4.795, 4.795, 12.48], "face": "(0001)", "cells_in_the_ending": 2, "outer_planes_before_relaxing": "F₃, Al₂ at 1.0 Å, F₆ at 2.1 Å", "on_the_relaxed_bare_face": "each element's outermost atom lies at a depth of 0.0 Å for F and 1.4 Å for Al", "hse06_gap_eV": 10.75, "r2scan_rvv10_gap_without_spin_orbit_coupling_eV": 9.22, "spin_orbit_coupling_included": false, "bare_ionisation_energy_eV": 14.47, "bare_electron_affinity_eV": 3.72}, "film": {"formula": "Y2C", "space_group": "R-3m", "lattice_lengths_A": [3.61, 3.61, 18.305], "face": "(0001)", "cells_in_the_ending": 1, "outer_planes_before_relaxing": "Y, C at 1.3 Å, Y at 2.7 Å", "on_the_relaxed_bare_face": "each element's outermost atom lies at a depth of 0.0 Å for Y and 1.2 Å for C", "note": "The lattice lengths are the unstrained crystal's, and the bare levels the strained film's.", "bare_work_function_eV": 4.0}, "fit": "7 cells of Y₂C(0001) on 4 of AlF₃(0001), with [5-4-10] along [1-210], in 79.7 Å² and 186 atoms; the film is strained by +0.4% and +0.4% in the plane and −0.1% along its normal", "values": {"electron_barrier_eV": 1.76, "hole_barrier_eV": 8.99, "work_of_separation_J_per_m2": 2.24, "shortest_distance_across_A": 2.27, "interface_dipole_eV": -1.48}, "standard_errors": {}, "definitions": {"electron_barrier_eV": "The substrate's conduction edge less the Fermi level.", "hole_barrier_eV": "The Fermi level less the substrate's valence edge.", "work_of_separation_J_per_m2": "The energy to part the interface into two relaxed slabs, with the film still strained.", "shortest_distance_across_A": "The shortest distance between an atom of the substrate and one of the film.", "interface_dipole_eV": "How far joining raises the film's levels against the substrate's, from where a common vacuum level puts them."}, "search": ["the learned potential PET-MAD, with D3's dispersion, relaxed 64 placings of 2 pairs of endings, and has a work of separation of 2.37 J/m² for this one", "AlF₃(0001) is made neutral by a partly filled outer plane, and ends, before relaxing and in 2 cells of its face, in F₃, Al₂ at 1.0 Å, F₆ at 2.1 Å", "Y₂C ends, before relaxing and in one cell of its face, in Y, C at 1.3 Å, Y at 2.7 Å"], "other_endings": ["in the same DFT with AlF₃ ending in F, Al at 1.0 Å, F₅ at 2.1 Å, which ranks 0.69 J/m² behind: electron barrier 1.90 eV, hole barrier 8.84 eV, dipole −0.80 eV and work of separation 1.50 J/m², with a bare ionisation energy of 13.65 eV for AlF₃ and Y–F nearest across (its joined cell's furthest atom, of F, moved 3.36 Å; less sure, for a rearranged joined cell, a rearranged bare slab and the start of a reaction or of mixing)"], "bonding": "shortest distance across 2.27 Å (Y–F, the film's atom first); contacts within 1.17 times their covalent radii and 0.7 Å of both atoms' shortest: Y–F 15.1 per nm² at 2.27–2.81 Å, Y–Al 1.3 per nm² at 3.23 Å", "structure": {"cell_A": [[-9.59, 0.0, 0.0], [4.795, -8.305, 0.0], [0.0, 0.0, 43.2]], "symbols": "F F F Al Al F F F F F F Al Al F F F F F F Al Al F F F F F F Al Al F F F F F F Al Al F F F F F F Al Al F F F F F F Al Al F F F F F F Al Al F F F F F F Al Al F F F F F F Al Al F F F F F F Al Al F F F F F F Al Al F F F F F F Al Al F F F F F F Al Al F F F F F F Al Al F F F F F F Al Al F F F F F F Al Al F F F F F F Al Al F F F Y C Y Y C Y Y C Y Y C Y Y C Y Y C Y Y C Y Y C Y Y C Y Y C Y Y C Y Y C Y Y C Y Y C Y", "substrate_atoms": 144, "positions_from_the_learned_potential_A": [[-4.76, -2.75, 6.76], [-1.06, -4.08, 7.36], [0.32, -1.86, 6.97], [-4.78, -2.74, 8.37], [-0.17, -2.9, 8.15], [-1.51, -2.47, 9.26], [0.56, -4.13, 9.29], [-1.46, -5.79, 9.32], [-3.9, -6.66, 9.18], [-4.33, -4.22, 9.17], [0.88, -1.7, 9.35], [-2.36, -1.34, 10.33], [-4.87, -5.57, 10.3], [-0.95, -4.41, 11.37], [-2.9, -2.76, 11.34], [-0.93, -1.12, 11.38], [-5.74, -4.39, 11.35], [-5.27, -6.93, 11.38], [-3.38, -5.26, 11.31], [-2.41, -4.15, 12.39], [-9.58, -0.0, 12.41], [0.96, -3.88, 13.45], [0.48, -1.38, 13.45], [-1.44, -3.04, 13.45], [-3.84, -3.88, 13.45], [-1.91, -5.54, 13.45], [-3.84, -7.19, 13.45], [0.0, -2.77, 14.49], [-4.8, -2.77, 14.49], [-0.96, -1.66, 15.53], [-0.48, -4.15, 15.53], [1.44, -2.5, 15.53], [-3.35, -5.81, 15.53], [-5.28, -4.15, 15.53], [-3.35, -2.5, 15.53], [-2.4, -1.38, 16.57], [-4.8, -5.54, 16.57], [-6.24, -5.26, 17.61], [-4.31, -6.92, 17.61], [0.96, -4.43, 17.61], [-1.44, -5.26, 17.61], [-1.91, -2.77, 17.61], [-3.84, -4.43, 17.61], [0.0, -0.0, 18.65], [-2.4, -4.15, 18.65], [1.44, -3.04, 19.69], [-0.48, -1.38, 19.69], [-5.75, -3.88, 19.69], [-3.35, -3.04, 19.69], [-2.88, -5.54, 19.69], [-0.96, -3.88, 19.69], [0.0, -2.76, 20.7], [-4.8, -2.76, 20.7], [-3.86, -6.69, 21.72], [-4.27, -4.16, 21.73], [0.94, -1.68, 21.83], [-1.46, -2.51, 21.73], [0.52, -4.15, 21.79], [-1.46, -5.77, 21.81], [-4.82, -5.56, 22.67], [-2.41, -1.36, 22.73], [-5.61, -4.38, 23.79], [-5.39, -6.91, 23.78], [-3.38, -5.37, 23.8], [-0.84, -4.39, 23.92], [-2.91, -2.83, 23.71], [-1.04, -1.2, 23.92], [-7.0, -4.25, 24.91], [-2.37, -4.24, 24.66], [-2.17, -5.56, 25.89], [-0.07, -3.52, 26.47], [-2.78, -3.26, 26.05], [-2.36, -6.9, 6.76], [1.33, -8.23, 7.36], [2.72, -6.01, 6.97], [-2.38, -6.89, 8.37], [2.22, -7.05, 8.15], [0.88, -6.62, 9.26], [2.95, -8.28, 9.29], [-3.86, -1.64, 9.32], [-6.3, -2.5, 9.18], [-6.73, -0.06, 9.17], [3.28, -5.86, 9.35], [0.04, -5.49, 10.33], [-7.27, -1.41, 10.3], [-3.35, -0.26, 11.37], [-0.5, -6.91, 11.34], [1.46, -5.27, 11.38], [-8.13, -0.23, 11.35], [-7.67, -2.78, 11.38], [-5.78, -1.11, 11.31], [-0.01, -8.3, 12.39], [-7.18, -4.15, 12.41], [3.35, -8.03, 13.45], [2.88, -5.54, 13.45], [0.96, -7.19, 13.45], [-1.44, -8.03, 13.45], [-4.31, -1.38, 13.45], [-6.24, -3.04, 13.45], [2.4, -6.92, 14.49], [-2.4, -6.92, 14.49], [1.44, -5.81, 15.53], [-2.88, -0.0, 15.53], [3.84, -6.65, 15.53], [-5.75, -1.66, 15.53], [-7.68, -0.0, 15.53], [-0.96, -6.65, 15.53], [-0.0, -5.54, 16.57], [-7.19, -1.38, 16.57], [-8.63, -1.11, 17.61], [-6.71, -2.77, 17.61], [-1.44, -0.27, 17.61], [-3.84, -1.11, 17.61], [0.48, -6.92, 17.61], [-6.24, -0.27, 17.61], [2.4, -4.15, 18.65], [-4.8, -0.0, 18.65], [3.84, -7.19, 19.69], [1.91, -5.54, 19.69], [-3.35, -8.03, 19.69], [-0.96, -7.19, 19.69], [-5.28, -1.38, 19.69], [1.44, -8.03, 19.69], [2.4, -6.93, 20.68], [-2.38, -6.91, 20.7], [-6.23, -2.51, 21.81], [-1.93, -8.28, 21.81], [3.29, -5.76, 21.76], [0.95, -6.72, 21.78], [2.95, -8.3, 21.74], [-3.87, -1.6, 21.76], [-7.2, -1.38, 22.83], [0.05, -5.55, 22.76], [-8.18, -0.26, 23.94], [-7.64, -2.72, 24.03], [-5.72, -1.08, 23.83], [-3.35, -0.12, 23.78], [-0.58, -6.83, 23.89], [1.49, -5.33, 23.88], [4.66, -8.28, 24.91], [-0.02, -8.21, 24.81], [-6.25, -0.0, 25.98], [-4.01, -1.21, 25.82], [0.69, -7.01, 26.12], [-4.78, -0.74, 36.44], [0.69, -7.07, 35.15], [-1.36, -7.46, 33.77], [0.71, -7.03, 30.35], [-1.4, -7.4, 29.05], [-4.86, -0.69, 27.8], [2.75, -6.67, 36.44], [-6.16, -4.7, 35.15], [1.38, -5.09, 33.77], [-6.19, -4.7, 30.31], [1.37, -5.09, 28.96], [2.72, -6.67, 27.53], [-1.36, -1.93, 36.44], [4.12, -8.25, 35.15], [-2.73, -0.34, 33.77], [4.09, -8.22, 30.26], [-2.74, -0.3, 28.94], [-1.35, -1.95, 27.6], [-4.1, -4.3, 36.44], [-3.42, -2.32, 35.15], [-5.47, -2.72, 33.77], [-3.41, -2.3, 30.33], [-5.5, -2.72, 28.97], [-4.18, -4.26, 27.66], [-3.41, -7.86, 36.44], [-2.73, -5.88, 35.15], [-4.78, -6.28, 33.77], [-2.77, -5.85, 30.31], [-4.81, -6.26, 28.86], [-3.4, -7.83, 27.61], [-7.52, -3.11, 36.44], [-6.84, -1.14, 35.15], [0.7, -1.53, 33.77], [-6.91, -1.12, 30.35], [0.67, -1.49, 28.92], [-7.64, -3.15, 27.67], [-0.67, -5.48, 36.44], [0.01, -3.51, 35.15], [-2.04, -3.9, 33.77], [-0.03, -3.48, 30.35], [-2.08, -3.87, 28.98], [-0.66, -5.46, 27.66]], "relaxed_positions_A": [[-4.76, -2.75, 6.76], [-1.06, -4.08, 7.36], [0.32, -1.86, 6.97], [-4.78, -2.74, 8.37], [-0.17, -2.9, 8.15], [-1.51, -2.47, 9.26], [0.56, -4.13, 9.29], [-1.46, -5.79, 9.32], [-3.9, -6.66, 9.18], [-4.33, -4.22, 9.17], [0.88, -1.7, 9.35], [-2.36, -1.34, 10.33], [-4.87, -5.57, 10.3], [-0.95, -4.41, 11.37], [-2.9, -2.76, 11.34], [-0.93, -1.12, 11.38], [-5.74, -4.39, 11.35], [-5.27, -6.93, 11.38], [-3.38, -5.26, 11.31], [-2.41, -4.15, 12.39], [-9.58, -0.0, 12.41], [0.96, -3.88, 13.45], [0.48, -1.38, 13.45], [-1.44, -3.04, 13.45], [-3.84, -3.88, 13.45], [-1.91, -5.54, 13.45], [-3.84, -7.19, 13.45], [0.0, -2.77, 14.49], [-4.8, -2.77, 14.49], [-0.96, -1.66, 15.53], [-0.48, -4.15, 15.53], [1.44, -2.5, 15.53], [-3.35, -5.81, 15.53], [-5.28, -4.15, 15.53], [-3.35, -2.5, 15.53], [-2.4, -1.38, 16.57], [-4.8, -5.54, 16.57], [-6.24, -5.26, 17.61], [-4.31, -6.92, 17.61], [0.96, -4.43, 17.61], [-1.44, -5.26, 17.61], [-1.91, -2.77, 17.61], [-3.84, -4.43, 17.61], [0.0, 0.0, 18.65], [-2.4, -4.15, 18.65], [1.44, -3.04, 19.69], [-0.48, -1.38, 19.69], [-5.75, -3.88, 19.69], [-3.35, -3.04, 19.69], [-2.88, -5.54, 19.69], [-0.96, -3.88, 19.69], [-0.0, -2.77, 20.73], [-4.8, -2.77, 20.73], [-3.84, -6.66, 21.76], [-4.29, -4.17, 21.73], [0.94, -1.67, 21.79], [-1.44, -2.48, 21.78], [0.49, -4.16, 21.78], [-1.44, -5.81, 21.81], [-4.81, -5.55, 22.77], [-2.42, -1.37, 22.83], [-5.67, -4.37, 23.79], [-5.34, -6.91, 23.81], [-3.37, -5.3, 23.85], [-0.85, -4.38, 23.92], [-2.87, -2.84, 23.77], [-1.02, -1.14, 23.94], [-7.06, -4.2, 24.93], [-2.34, -4.23, 24.79], [-2.1, -5.53, 25.96], [-0.05, -3.58, 26.56], [-2.71, -3.22, 26.14], [-2.36, -6.9, 6.76], [1.33, -8.23, 7.36], [2.72, -6.01, 6.97], [-2.38, -6.89, 8.37], [2.22, -7.05, 8.15], [0.88, -6.62, 9.26], [2.95, -8.28, 9.29], [-3.86, -1.64, 9.32], [-6.3, -2.5, 9.18], [-6.73, -0.06, 9.17], [3.28, -5.86, 9.35], [0.04, -5.49, 10.33], [-7.27, -1.41, 10.3], [-3.35, -0.26, 11.37], [-0.5, -6.91, 11.34], [1.46, -5.27, 11.38], [-8.13, -0.23, 11.35], [-7.67, -2.78, 11.38], [-5.78, -1.11, 11.31], [-0.01, -8.3, 12.39], [-7.18, -4.15, 12.41], [3.35, -8.03, 13.45], [2.88, -5.54, 13.45], [0.96, -7.19, 13.45], [-1.44, -8.03, 13.45], [-4.31, -1.38, 13.45], [-6.24, -3.04, 13.45], [2.4, -6.92, 14.49], [-2.4, -6.92, 14.49], [1.44, -5.81, 15.53], [-2.88, 0.0, 15.53], [3.84, -6.65, 15.53], [-5.75, -1.66, 15.53], [-7.68, 0.0, 15.53], [-0.96, -6.65, 15.53], [0.0, -5.54, 16.57], [-7.19, -1.38, 16.57], [-8.63, -1.11, 17.61], [-6.71, -2.77, 17.61], [-1.44, -0.27, 17.61], [-3.84, -1.11, 17.61], [0.48, -6.92, 17.61], [-6.24, -0.27, 17.61], [2.4, -4.15, 18.65], [-4.8, 0.0, 18.65], [3.84, -7.19, 19.69], [1.91, -5.54, 19.69], [-3.35, -8.03, 19.69], [-0.96, -7.19, 19.69], [-5.28, -1.38, 19.69], [1.44, -8.03, 19.69], [2.4, -6.93, 20.72], [-2.39, -6.92, 20.73], [-6.25, -2.5, 21.77], [-1.94, -8.3, 21.77], [3.34, -5.79, 21.74], [0.95, -6.67, 21.77], [2.89, -8.3, 21.77], [-3.85, -1.64, 21.77], [-7.22, -1.39, 22.84], [0.04, -5.55, 22.83], [-8.19, -0.28, 23.9], [-7.66, -2.77, 23.92], [-5.76, -1.07, 23.81], [-3.37, -0.22, 23.85], [-0.51, -6.87, 23.92], [1.48, -5.3, 23.9], [4.73, -8.26, 24.97], [-0.06, -8.3, 24.93], [-6.29, 0.06, 26.05], [-4.3, -1.4, 25.82], [0.78, -7.21, 26.16], [-4.78, -0.66, 36.48], [0.7, -6.99, 35.2], [-1.35, -7.39, 33.82], [0.72, -7.05, 30.52], [-1.34, -7.44, 29.15], [-4.79, -0.71, 27.92], [2.76, -6.59, 36.48], [-6.15, -4.62, 35.2], [1.39, -5.01, 33.82], [-6.13, -4.71, 30.48], [1.42, -5.11, 29.1], [2.77, -6.68, 27.75], [-1.35, -1.85, 36.48], [4.13, -8.18, 35.2], [-2.72, -0.27, 33.82], [4.14, -8.25, 30.44], [-2.68, -0.34, 29.04], [-1.27, -1.99, 27.8], [-4.09, -4.22, 36.48], [-3.41, -2.24, 35.2], [-5.46, -2.64, 33.82], [-3.37, -2.31, 30.49], [-5.45, -2.73, 29.07], [-4.07, -4.27, 27.85], [-3.41, -7.78, 36.48], [-2.72, -5.8, 35.2], [-4.78, -6.2, 33.82], [-2.71, -5.88, 30.49], [-4.76, -6.27, 29.04], [-3.36, -7.84, 27.8], [-7.52, -3.03, 36.48], [-6.83, -1.06, 35.2], [0.7, -1.45, 33.82], [-6.83, -1.14, 30.51], [0.72, -1.52, 29.09], [-7.59, -3.16, 27.86], [-0.67, -5.41, 36.48], [0.02, -3.43, 35.2], [-2.04, -3.83, 33.82], [0.02, -3.51, 30.55], [-2.01, -3.91, 29.14], [-0.62, -5.46, 27.85]], "largest_force_eV_per_A": 0.065}, "notes_on_the_results": {"warnings": ["AlF₃'s bare levels, and so the dipole, are those of its partly filled plane, and may be far from a real surface's. So may the line-up, where the crystals hardly bond.", "The joined cell has rearranged, moving an atom of F in AlF₃ by 3.3 Å, and another search could end elsewhere.", "The crystals have begun to react or mix, and the values include that. These atoms have lost at least half of their shortest bonds to their own crystal, and are bonded to the other: 1 F of AlF₃ (from Al to Y).", "Alone, the slab of AlF₃ has rearranged, moving an atom of F by 1.6 Å. Its bare levels are that slab's, and the work is measured against it."]}, "run_times": ["structure search with the learned potential PET-MAD and D3 (186 atoms): 1,157 s on 16 vCPUs (AMD EPYC).", "r²SCAN+rVV10 potentials and edges of a bulk crystal in our DFT code (8 atoms): 9 s on 16 vCPUs (AMD EPYC).", "HSE06 band edges of a bulk crystal in our DFT code (8 atoms): 10 s on 16 vCPUs (Intel Xeon).", "r²SCAN+rVV10 relaxation of a slab in our DFT code, 4 runs (144 to 186 atoms): 154 to 547 s each on 16 vCPUs (AMD EPYC).", "r²SCAN+rVV10 single point of a slab in our DFT code, 4 runs (144 to 186 atoms): 104 to 313 s each on 16 vCPUs (AMD EPYC).", "r²SCAN+rVV10 relaxation of a slab in our DFT code (42 atoms): 76 s on 16 vCPUs (AMD EPYC).", "r²SCAN+rVV10 single point of a slab in our DFT code (42 atoms): 70 s on 16 vCPUs (AMD EPYC)."]}